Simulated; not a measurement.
{"series": "Wet etching by H₃O⁺ (hydrolysis), with 3 further water molecules: Si–OH, with OH or F on the centre", "what_changes": "the number of F groups on the centre", "about": "These values are gathered from the members' own records, and the series may have further members that aren't given here. A pair of members is compared in the methods that have both. The methods disagree on it if two put it in opposite orders, each by more than any stated margin, and it's otherwise too close to tell if one is within that margin. Signs are counted likewise. A percentage is null where the mean size is within the margin. Agreement between methods doesn't show that they're right.", "quantities": [{"quantity": "the free-energy barrier at 25 °C, in kJ/mol, as the largest rise from the separate reactants, their complex or an intermediate", "methods_and_checks": ["Each cluster is a free molecule, whose name gives the bond that breaks after a dash, or as atoms 1 and 2 of its SMILES, and one step's rate isn't a film's etch rate. The functionals' values are def2-TZVPD single points by PySCF 2.15.1, in SMD water unless another continuum is named, on B3LYP-D4's structures, which a learned potential proposed, and with B3LYP-D4's vibrations. Any CCSD(T) is Psi4 1.11's DLPNO, with MP2's correction to the basis limit and ωB97M-V's solvation. The separate reactants are the cluster alone, and the etchant with its waters, each at 1 mol/L but for water, which is pure. Every method's barrier is along the path whose top is the lowest found by ωB97M-V, though it may start from a minimum beside that path, and every method's highest free energy is on that same path, which needn't be the lowest by the other methods. These calculations missed their check against measurements. ωB97M-V's barriers are 13 kJ/mol (17%) off on average for molecules in water, and order 49 of 53 clearly different pairs rightly, but its differences are about as far off as the measured ones are large. Against films' etch rates it's 27 kJ/mol (30%) off for Si, Ge and their compounds, and 44 (54%) too low for metals' oxides. It orders only 24 of 35 clear pairs of films rightly, and wrongly makes nitride faster than silica in dilute HF, and Ge slower than Si in H₂O₂.", "H₃O⁺ has to stay beside the bond, and one of its own few waters attacks, so its barrier is probably higher than in a bath. ", "Water's own path also runs in such a bath, so a barrier above water's doesn't mean that this etchant slows the step."], "members": [{"member": "Si(OH)₃–OH", "note": "Associative.", "PBE0-D3(BJ)": 68.3, "r²SCAN-D4": 64.9, "LC-ωPBE-D3(BJ)": 69.1, "CCSD(T)": 72.2, "ωB97M-V in C-PCM": 64.9}, {"member": "Si(OH)₂F–OH", "note": "Associative.", "PBE0-D3(BJ)": 64.3, "r²SCAN-D4": 59.9, "LC-ωPBE-D3(BJ)": 68.4, "CCSD(T)": 68.2, "ωB97M-V in C-PCM": 75.2}, {"member": "Si(OH)F₂–OH", "note": "Associative.", "PBE0-D3(BJ)": 61.5, "r²SCAN-D4": 56.6, "LC-ωPBE-D3(BJ)": 65.2, "CCSD(T)": 63.5, "ωB97M-V in C-PCM": 65.3}, {"member": "SiF₃–OH", "note": "Associative.", "PBE0-D3(BJ)": 66.3, "r²SCAN-D4": 60.7, "LC-ωPBE-D3(BJ)": 67.3, "CCSD(T)": 82.4, "ωB97M-V in C-PCM": 87.4}]}, {"quantity": "the path's highest free energy above the separate reactants at 25 °C, in kJ/mol", "methods_and_checks": ["Each cluster is a free molecule, whose name gives the bond that breaks after a dash, or as atoms 1 and 2 of its SMILES, and one step's rate isn't a film's etch rate. The functionals' values are def2-TZVPD single points by PySCF 2.15.1, in SMD water unless another continuum is named, on B3LYP-D4's structures, which a learned potential proposed, and with B3LYP-D4's vibrations. Any CCSD(T) is Psi4 1.11's DLPNO, with MP2's correction to the basis limit and ωB97M-V's solvation. The separate reactants are the cluster alone, and the etchant with its waters, each at 1 mol/L but for water, which is pure. Every method's barrier is along the path whose top is the lowest found by ωB97M-V, though it may start from a minimum beside that path, and every method's highest free energy is on that same path, which needn't be the lowest by the other methods. These calculations missed their check against measurements. ωB97M-V's barriers are 13 kJ/mol (17%) off on average for molecules in water, and order 49 of 53 clearly different pairs rightly, but its differences are about as far off as the measured ones are large. Against films' etch rates it's 27 kJ/mol (30%) off for Si, Ge and their compounds, and 44 (54%) too low for metals' oxides. It orders only 24 of 35 clear pairs of films rightly, and wrongly makes nitride faster than silica in dilute HF, and Ge slower than Si in H₂O₂.", "H₃O⁺ has to stay beside the bond, and one of its own few waters attacks, so its barrier is probably higher than in a bath. ", "Water's own path also runs in such a bath, so a barrier above water's doesn't mean that this etchant slows the step."], "members": [{"member": "Si(OH)₃–OH", "PBE0-D3(BJ)": 68.3, "r²SCAN-D4": 64.9, "LC-ωPBE-D3(BJ)": 69.1, "CCSD(T)": 72.2, "ωB97M-V in C-PCM": 64.9}, {"member": "Si(OH)₂F–OH", "PBE0-D3(BJ)": 64.3, "r²SCAN-D4": 59.9, "LC-ωPBE-D3(BJ)": 68.4, "CCSD(T)": 68.2, "ωB97M-V in C-PCM": 75.2}, {"member": "Si(OH)F₂–OH", "PBE0-D3(BJ)": 61.5, "r²SCAN-D4": 56.6, "LC-ωPBE-D3(BJ)": 65.2, "CCSD(T)": 63.5, "ωB97M-V in C-PCM": 65.3}, {"member": "SiF₃–OH", "PBE0-D3(BJ)": 66.3, "r²SCAN-D4": 60.7, "LC-ωPBE-D3(BJ)": 67.3, "CCSD(T)": 82.4, "ωB97M-V in C-PCM": 87.4}]}]}